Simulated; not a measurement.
{"formula": "V4WS8", "space_group": "P6_3/mmc", "property": "orbital make-up of the electronic states", "method": {"name": "r²SCAN, with Löwdin's projections of the states", "program": "our DFT code", "known_error": "In our tests on 61 crystals, our DFT code and VASP agreed within 0.05 eV on a centre and 1 point on a share nine times in ten, but another choice of orbitals often changes a share by 10 to 60% of itself, and typically moves a centre by 0.1 eV, or by 0.3 for an early metal's d and 0.7 for a metal's p."}, "notes": ["Our DFT code projects the states on free atoms' orbitals, made orthogonal by Löwdin's method, and our own script averages over energy, so counts and shares are approximate.", "A shell's centre is the mean energy of the middle 80% of its filled states, over all its element's atoms, and its marks are the means around their 10% and 90% points. Its count includes its share of the bonds, so a formally empty shell has one too.", "Energies are from the Fermi level, and states are counted down to −17 eV. A shell may have gaps between its marks, so its centre is a mean and needn't be a level. Weight in a distant band can pull a mark far out, and the centre too.", "Densities of states are of both spins, and are converged to about 5%, except beside narrow peaks and in dips. Those at the Fermi level are averaged over about 0.1 eV, so beside a steep edge they take in its tail.", "The rest of the states lies in shells that aren't named, such as most elements' outer s, or in no orbital, as between the atoms. Most metals' empty p shells aren't projected on, so their neighbours' counts and shares take in part of that weight.", "These states are calculated without spin–orbit coupling, which would split W 5d.", "The remaining notes are on the crystal's structure and ground state.", "The magnetic orders were compared without spin–orbit coupling, which is strong on W, and can change which is lowest.", "r²SCAN can give a metal moments that are too large, or that the real one lacks, and can choose the wrong order."], "caution": "Some of these results are doubtful; see the notes after them.", "values": {"filled_shells": {"W 5d": {"electrons_per_atom": 4.8, "centre_eV": -3.98, "lower_mark_eV": null, "upper_mark_eV": -1.1}, "V 3d": {"electrons_per_atom": 3.9, "centre_eV": -2.74, "lower_mark_eV": -7.2, "upper_mark_eV": -0.7}, "S 3p": {"electrons_per_atom": 4.5, "centre_eV": -4.5, "lower_mark_eV": -6.8, "upper_mark_eV": -2.4}}, "states_at_the_fermi_level_per_eV_per_atom": 0.07, "mean_states_per_eV_per_atom_in_ranges_from_the_fermi_level": {"−1.5 to 0 eV": 0.45, "−0.3 to 0 eV": 0.039, "0 to 0.3 eV": 0.51, "0 to 1.5 eV": 0.78}, "shares_at_the_fermi_level_percent": {"V 3d": 45, "W 5d": 40, "S 3p": 9, "the rest": 6}, "states_at_the_fermi_level_per_eV_per_atom_of_its_element": {"W 5d": 0.36, "V 3d": 0.1, "S 3p": 0.01}}, "structure": {"cell": {"a": 6.439, "c": 11.948}, "sites": [["W", "2a", 0, 0, 0], ["V", "2b", 0, 0, 0.25], ["V", "6h", 0.4916, 0.9832, 0.25], ["S", "4f", "1/3", "2/3", 0.124], ["S", "12k", 0.167, 0.334, 0.6284]], "relaxed_in": "r²SCAN", "starting_structure": "a guess, made by putting other elements into a known structure and scaling its cell"}, "ground_state": {"method": "r²SCAN", "program": "our DFT code", "energy_above_hull_meV_per_atom": 164, "magnetic_order": "ferrimagnetic", "kind_of_order_is_decided_in_this_method": false}, "notes_on_the_results": {"notes": ["Part of W 5d lies far down, among the s bands, which pull its lower mark down to −9.5 eV, so that isn't given as a value.", "Averaged over about 0.1 eV, the curve that gives the ranges' means has 0.150 at its own Fermi level, so the figures at the Fermi level depend much on how the states are smeared and sampled.", "Within 1.5 eV of the Fermi level the density of states, per eV and atom and averaged over about 0.1 eV, is highest (1.23) at +1.25 eV. Within 1.5 eV of the Fermi level it is lowest (0.041) at −0.15 eV.", "The remaining notes are on the crystal's structure and ground state.", "The magnetic order is undecided, since the lowest states are too close to rank with confidence.", "In its magnetic order, a distortion shifts atoms by up to 0.01 Å, which is averaged out in the structure that is given.", "The ground state's bands, in r²SCAN, touch or overlap only slightly, and that functional can close a real gap.", "Spin–orbit coupling takes the ground state's density of states at the Fermi level from 0.07 to 0.10 per eV per atom."]}, "run_times": {"this_property": ["Our DFT code, r²SCAN single point with density of states (26 atoms, 147 k-points, 864-point k-mesh for the density of states, spin-polarised): 7.1 min on 16 vCPUs (AMD EPYC)."]}}